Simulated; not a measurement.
{"reaction": "SnCl2 + GeH4 → SnHCl + GeH3Cl", "what": "Exchange of ligands in the gas: Cl on Sn changes places with H on the Ge of GeH4.", "about": "One reaction of two uncharged molecules in the gas. The first is a precursor for atomic layer or chemical vapour deposition, a fragment of one or the product of its earlier exchanges, and the other a co-reactant, etchant, by-product or radical that it may meet. Such reactions run where doses overlap, and are only analogues of those on a surface. The reaction was listed by rule, so the same pair may react faster in another way, and its molecules may never have been made. Each is taken as a monomer, though some, such as BH3 and many of Al's, dimerise. Formulas show which atoms are joined, and no multiple bonds.", "method": {"program": "PySCF 2.15.1, in Gaussian basis sets with density fitting. Elements beyond Kr have scalar-relativistic core potentials, and lighter ones no relativity.", "search": "The learned potential OrbMol-v2 searched each molecule's shapes, conformers and spins. It sought the path from random guesses with the bonds half made, and by drawing the free molecules together, and followed each saddle down on both sides. Isomers of one complex are taken to interconvert freely.", "structures": "The lowest few forms of each molecule and the lowest path's saddles were relaxed in ωB97X-D3(BJ), in def2-TZVP with def2-SVP on C and H. So were that path's intermediates, and the reactants' complex and the deepest one where the potential binds them by over 34 kJ/mol, in one whole spin. That functional also gave the harmonic vibrations (by finite differences), the dipoles, the Mayer bond orders and the Hirshfeld charges, whose free atoms are spherical, spin-restricted Hartree–Fock ones.", "energies": "Single points on those structures in def2-TZVPD, with no counterpoise correction. ωB97M-V is the main method, and each molecule has the spin that is lowest in it. Open shells are unrestricted, and so is a singlet saddle, pair's complex or molecule with a partly filled d shell, where ωB97X-D3(BJ) finds that lower. Those states were tested for stability only in that functional, from which the others start. The d⁰ molecules of Cr, Ru and Os were tested too, unless a doubt says otherwise, but are taken as open shells only where all four functionals prefer that by 8 kJ/mol or more, since exact exchange favours it. Other singlet molecules are restricted and untested. r²SCAN has no exact exchange, and usually puts barriers too low. Spin–orbit coupling is left out, but for the levels of free O, OH and halogen atoms, which are from separate first-order PBE0 runs in our DFT code.", "CCSD(T)": "On restricted Hartree–Fock orbitals with a frozen core, in def2-TZVPP, plus MP2's change on going to def2-QZVPP. It isn't extrapolated to a complete basis. Transition metals' outer s and p shells, and the d shells of Ga to Br and In to I, are correlated in these valence bases with no counterpoise correction, which overbinds their saddles and complexes (by up to 26 kJ/mol, or 39%, in a few tests in MP2).", "thermal_terms": "Ideal gases at 1 bar, of rigid rotors with unscaled harmonic vibrations, each in one conformer. The entropy of modes under about 100 cm⁻¹ is damped by Grimme's formula. All the methods share these terms.", "rates": "Transition-state theory from the free reactants over each saddle, with Eckart's tunnelling. That is in series with their meeting, as hard spheres 5 Å across, and with the products' parting, by detailed balance with such a meeting (or for a single product, with its falling apart at kT/h). They're forward rates, in the limit of high pressure, with any complex in a steady state. An error of 10 kJ/mol changes one eightfold at 300 °C. The shared entropies' error can be tenfold too, and isn't in the spread."}, "known_errors": ["Against measurements on small molecules, ωB97M-V missed three of our five marks. Its reaction enthalpies are off by 7 kJ/mol on average (8%) in 27 cases with no transition metal, which passed, and by 20 (24%) in 14 with one, which missed. Its 16 rates of abstraction are off threefold on average, which passed. Its 12 other rates are off twentyfold, and their changes between like cases by 106%, which missed. The worst are its only two of transition metals: Ti(NMe2)4 with NH3 is ten million times too slow, for no known reason, and Fe(CO)4 with H2, which changes spin, 20,000 times too fast. Its 20 activation energies are off by 7 kJ/mol (42%), which missed. In that order CCSD(T), which lacks that Ti case, is off by 6%, 16%, elevenfold, eightfold and 21%. Four more cases have no calculated rate. Nearly all the rates are of silanes and germanes, and none is of Mo, W, Ru, Rh or Ir, nor of an exchange between centres, a silylation, an addition to an oxo or a transfer of O.", "In 47 random cases with a rate, most of them small, a separate search from other random starts gave one over ten times higher in 1 (2%), by 300,000 times, and over ten times lower in 2.", "DFT refines only the potential's lowest saddle for a stage, unless that fails. "], "molecules": {"SnCl2": {"spin": "singlet", "reacting_bonds": ["Sn–Cl 2.35 Å, order 1.01"], "charges_e": ["Sn +0.49"], "dipole_D": 3.31, "symmetry_number": 2}, "GeH4": {"spin": "singlet", "reacting_bonds": ["Ge–H 1.53 Å, order 0.96"], "charges_e": ["Ge +0.24"], "dipole_D": 0.0, "symmetry_number": 12}, "SnHCl": {"spin": "singlet", "reacting_bonds": ["Sn–H 1.77 Å, order 0.96"], "charges_e": ["Sn +0.39"], "dipole_D": 2.78, "symmetry_number": 1}, "GeH3Cl": {"spin": "singlet", "reacting_bonds": ["Ge–Cl 2.15 Å, order 1.01"], "charges_e": ["Ge +0.33"], "dipole_D": 2.04, "symmetry_number": 3}}, "reaction_enthalpy_at_298_K_kJ_mol": {"ωB97M-V": 81.1, "PW6B95-D3(BJ)": 85.9, "PBE0-D3(BJ)": 83.9, "r²SCAN-D4": 89.2, "CCSD(T)": 85.5, "range": "8.1 kJ/mol, 10% of their mean size", "signs": "agree"}, "of_which_zero_point_kJ_mol": -2.1, "reaction_entropy_at_298_K_J_mol_K": 15.4, "ωB97M-V_reaction_free_energy_at_1_bar_kJ_mol": {"100 °C": 75.2, "200 °C": 73.5, "300 °C": 71.8, "400 °C": 69.9}, "paths": [{"whole_spin": "singlet", "tries": 216, "path": "The lowest found. A lower one may exist.", "stages": [{"saddle_between": "the reactants' complex and the products' complex, by descents in DFT", "imaginary_mode_cm-1": "347i", "enthalpy_over_the_free_reactants_at_298_K_kJ_mol": {"ωB97M-V": 93.3, "PW6B95-D3(BJ)": 86.7, "PBE0-D3(BJ)": 82.4, "r²SCAN-D4": 84.5, "CCSD(T)": 97.2, "range": "14.8 kJ/mol, 17% of their mean size", "signs": "agree"}, "of_which_zero_point_kJ_mol": 3.4, "entropy_at_298_K_J_mol_K": -142.9, "parting": ["Sn–Cl 2.57 Å, order 0.55", "Ge–H 1.89 Å, order 0.35"], "forming": ["Sn–H 1.86 Å, order 0.56", "Ge–Cl 2.45 Å, order 0.51"], "other_bonds_between_the_two": ["Sn–Ge 3.25 Å, order 0.20"], "charge_on_the_first_reactants_atoms_e": -0.06, "structure_Å": "Sn 0.00 0.00 0.00; Cl 0.23 2.07 1.15; Cl -2.50 0.41 -0.44; Ge -1.54 2.14 -1.90; H -0.39 3.14 -1.73; H -0.12 0.92 -1.61; H -2.82 2.91 -1.51; H -1.70 1.52 -3.29"}], "lowest_complexes_found": [{"what": "the products' complex", "enthalpy_over_the_free_reactants_at_298_K_kJ_mol": {"ωB97M-V": 40.0, "PW6B95-D3(BJ)": 44.8, "PBE0-D3(BJ)": 42.8, "r²SCAN-D4": 48.2, "range": "8.2 kJ/mol, 19% of their mean size", "signs": "agree"}, "entropy_at_298_K_J_mol_K": -127.4, "parting": ["Sn–Cl 2.79 Å, order 0.30", "Ge–H 3.51 Å, order 0.00"], "forming": ["Sn–H 1.77 Å, order 0.94", "Ge–Cl 2.21 Å, order 0.82"], "charge_on_the_first_reactants_atoms_e": -0.1}]}], "rates": {"°C": [100, 200, 300, 400], "log10_rate_constant_cm3_per_molecule_and_s": {"ωB97M-V": [-26.9, -24.0, -22.1, -20.7], "PW6B95-D3(BJ)": [-26.0, -23.3, -21.5, -20.2], "PBE0-D3(BJ)": [-25.5, -22.9, -21.2, -19.9], "r²SCAN-D4": [-25.8, -23.1, -21.3, -20.1], "CCSD(T)": [-27.5, -24.5, -22.5, -21.0], "range": [2.0, 1.6, 1.3, 1.1]}, "ωB97M-V_log10_chance_per_collision": [-17.4, -14.6, -12.7, -11.3], "ωB97M-V_limited_at_300_°C_by": "a saddle", "ωB97M-V_tunnelling_factor_at_the_highest_saddle": [1.1, 1.0, 1.0, 1.0]}, "run_times": ["search over shapes, conformers and spins, with the learned potential OrbMol-v2, 4 runs (3 to 5 atoms): 10 to 12 s each on 4 vCPUs (AMD EPYC, Intel Xeon).", "ωB97X-D3(BJ) relaxations and vibrations, and single points in four functionals, in PySCF, 4 runs (3 to 5 atoms): 24 to 82 s each on 4 vCPUs (AMD EPYC).", "search for a reaction's path, with the learned potential OrbMol-v2, 2 runs (8 atoms): 168 to 173 s each on 16 vCPUs (AMD EPYC, Intel Xeon).", "ωB97X-D3(BJ) saddle search and vibrations, and single points in four functionals, in PySCF (8 atoms): 614 s on 8 vCPUs (AMD EPYC).", "ωB97X-D3(BJ) relaxation of a complex, its vibrations, and single points in four functionals, in PySCF (8 atoms): 432 s on 8 vCPUs (AMD EPYC).", "CCSD(T) in a triple-zeta basis, and MP2 in that and a quadruple-zeta one, in PySCF (8 atoms): 340 s on 8 vCPUs (AMD EPYC).", "CCSD(T) in a triple-zeta basis, and MP2 in that and a quadruple-zeta one, in PySCF, 4 runs (3 to 5 atoms): 41 to 56 s each on 4 vCPUs (AMD EPYC)."]}